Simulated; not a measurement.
{"film": "amorphous InGaZnO₄", "defect": "one added O", "series": "Added O atoms in amorphous InGaZnO₄, from site to site", "method": "Plane-wave PAW DFT in our DFT code, at the one k-point (¼, ¼, ¼) and at the film's own fixed lattice. r²SCAN found the structures, with the middle of a smooth cutoff at 330 eV in the searches and then at 540 eV. HSE06, DD-PBE0 and HISS are single points at those structures, at 510 eV. DD-PBE0 has 1/ε∞ = 0.276 of exact exchange, by the film's calculated ε∞, and HISS is a double range-separated hybrid. An even number of electrons was relaxed without spin, and then tested for a lower magnetic state in r²SCAN, but in the hybrids only at a peroxide's saddles with a narrow gap. \"HSE06, relaxed\" is no single point, but has each structure converged again in HSE06. At each charge DFT relaxed starting structures about the site. Where a first round of those gave a form of the wanted sort, with an even number of electrons, a learned potential proposed more. The lowest form of that sort was taken, which needn't be the lowest in the cell. Where hops were searched, it then settled, step by step, into any lower minimum that it reaches with its charge kept, either over less than 0.2 eV or, if that minimum is no hop away, by a way no higher than its lowest hop. The film wasn't annealed about it. At −2 the added O is an oxide ion like the rest, and is taken to be the one that is left over when all O are matched to the perfect film's sites by the least movement. At 0 two O are bonded, as a peroxide. The first starts lay within about 3.5 Å of the chosen O, and were followed wherever they relaxed to. The charge −1, which has one hole within 4.2 Å of the added O, was searched from their forms. A single hole counts as trapped if two atoms have at least 0.45 of its spin in r²SCAN, by Hirshfeld's moments. r²SCAN tends to spread a hole, and to distort the film too little about it. It may find none where a hybrid would, and the hybrids' single points may bind one too weakly. That, or a missed form, would make the correlation energy U too low. So a hole was also relaxed in HSE06 directly, with the metals pushed back from one O near the defect, and the spin set there. It began from r²SCAN's lowest minimum, or from the form with no hole, and r²SCAN's starts may include its result. In \"HSE06, relaxed\", levels and comparisons between sites take the lower of the two forms, unless that hole went over 4.2 Å away. Where it's over 0.1 eV the lower, those comparisons leave out the other methods' values that involve this charge, as a film's means always do. They leave out those values in every method where HSE06's hole didn't stay at the defect, and r²SCAN's lies over 0.2 eV above one that spread or went elsewhere. A hop moves the defect by over 1.5 Å, or changes which anions are bonded to each other. It keeps its charge all the way, and in r²SCAN has a barrier back of at least 0.15 eV. Ways on which the charge leaves for a band weren't aimed at, and don't count. An oxide ion often moves by pushing on the next, so any O within 3 Å of it may make that move. But where the spare's own place moves no more than 1.5 Å, it's called a rearrangement, and isn't ranked among the ion's hops. A peroxide's paths were searched without spin, so a lower one on which its two holes part would be missed. A hop's barrier is r²SCAN's highest saddle over the start, with no zero-point energy or correction for images. Where it has several, those within 0.1 eV of that one were tested too, and some lower ones, as where its prefactor is large. So was every saddle at which a peroxide's bond is over 1.6 Å long, or shared with a third O, as the hybrids raise those. Its rate adds the waiting time over any of them that lengthens the wait by a quarter or more in some method. An untested one may still be the slowest. A rate is along that one way, and counts no time in any minimum but the start. A hop's end may fall further. A single hop may be undone, so these aren't the activation energies of diffusion. Climbing-image nudged elastic bands (NEBs) ran towards the likeliest neighbouring minima. A saddle was sought at each hump, and any that converged was relaxed down both sides, until saddles, or NEBs with no hump, joined the two ends, or a few rounds had run. The lowest hops found are given, with each sort of end in turn. Rates are from harmonic transition-state theory with quantum modes and no thermal expansion, times Skodje and Truhlar's tunnelling factor for a parabolic barrier. A prefactor is one saddle's rate divided by exp(−barrier/kT), so it includes the zero-point energy, which the barrier leaves out. Every method's rate has r²SCAN's prefactor, in which any other mode within 15 cm⁻¹ of zero counts as 15. The modes are the whole cell's, at the lower cutoff. Structures and charges are r²SCAN's. A way that was still unjoined after a few rounds of NEBs was dropped, unless those put it under every joined hop, in which case more were run. In, Ga and Zn count as bonded to O, F or N within 2.65, 2.35 and 2.5 Å, and to Cl within 0.35 more. Two anions are bonded within 2.1 Å, or 2.3 with Cl. A metal's count of O leaves out an added O₂. Its bond to O is broken or made if it passes that length by 0.15 Å on both sides.", "film's_making": "The film is modelled by 8 cubic, periodic and stoichiometric cells of 168 atoms, with no surface and no hydrogen of their own. A learned potential cooled each from a melt, at 10 K/ps from 1,900 to 700 K, at no pressure. r²SCAN relaxed the cells to zero pressure, though a cube keeps a shear stress of about 1 GPa, and aged them: it put a vacancy (neutral, and +2) or a proton at each O, or a hydride beside each metal atom, relaxed, undid that and relaxed again, and kept any form that was over 0.04 eV lower with no O–O or metal–metal bond. A wider search can still find lower ones. A sputtered or ALD film isn't made so, and its structure may differ.", "known_errors": "At 14 sites of seven such defects in two compositions, r²SCAN's search was repeated with about twice the starts and paths. Two, of F and Cl in an O's place, found lower starts and hadn't ended. Of the others' 14 lowest barriers, eight stayed within 0.05 eV, and six fell, by 3 to 23%, so a lower hop is often missed. Converged again in cells four times as large, in r²SCAN at the lower cutoff, 13 barriers moved by 0.06 eV (root mean square; 4% of their mean), and one of them by about 20%. Another, which moves 26 atoms, didn't converge there. At the same structures, 94 r²SCAN barriers, none of them O₂'s, differed in VASP by 0.05 eV (root mean square; 4% of their mean), and the oxide ion's by 9%. Against the RPA at the same structures, 131 barriers of F, Cl, N₂ and the oxide ion differed by 8% in r²SCAN, 4% in HSE06, 5% in DD-PBE0 and 14% in HISS (root mean squares, over their mean of 1.3 eV). But 31 of a peroxide were on average 5% under the RPA's in r²SCAN, and 28% over it in HSE06, 33% in DD-PBE0 and 55% in HISS. These defects' prefactors weren't tested, and nor was the harmonic approximation.", "lab_check": "We know of no measured barrier or rate that is surely this defect's, so these values are unchecked.", "cell": {"atoms": "In24 Ga24 Zn24 O96", "side_Å": 12.85, "film's_density_g/cm³": 5.84}, "site": "cell 7, site 114, an O that was chosen at random, apart from its cell's others", "charges": [{"charge": "−2", "start": {"it_is": "an oxide ion", "its_anions": [{"atom": "O", "its_metals_(and_how_many_O_each_has)": "Zn at 1.90 Å (4 O), Ga at 1.91 Å (6 O), Ga at 1.97 Å (5 O)", "Bader_charge_e": -1.31}]}, "other_charges'_lowest_forms,_with_electrons_at_the_conduction_edge": {"0": {"away_Å": 7.1, "over_this_start,_with_that_move_but_no_barrier_eV": {"r²SCAN": 1.78, "HSE06": 2.02, "DD-PBE0": 2.81, "HISS": 2.68}}, "−1": {"away_Å": 0.6, "over_this_start,_with_that_move_but_no_barrier_eV": {"r²SCAN": 0.88, "HSE06": 1.23, "DD-PBE0": 1.63, "HISS": 1.61}}}, "search": "64 relaxations at neighbouring places, 46 NEBs and 49 saddles, some of which may be the same", "hops": [{"hop": "the spare oxide ion moves on", "the_spare's_place_moves,_whichever_O_takes_it,_by_Å": 4.06, "saddles_on_the_way": 6, "film's_change": {"furthest_move": "O by 1.53 Å", "move_over_0.5_Å": "13 O, 1 Ga, 4 Zn and 1 In", "bonds_broken": "4 In–O, 3 Ga–O and 6 Zn–O", "bonds_made": "4 In–O, 1 Ga–O and 3 Zn–O"}, "saddle": {"its_unstable_mode_moves_most": "Zn", "moving_O's_metals": "Ga at 2.02 Å (5 O), In at 2.08 Å (5 O), Zn at 2.14 Å (5 O), Zn at 2.45 Å (4 O)", "atoms_within_3.5_Å_of_the_moving_O_xyz": "O 0.00 0.00 0.00; Ga 1.95 -0.50 -0.17; In -1.95 0.58 -0.41; Zn 0.71 1.12 1.68; Zn -0.63 -2.15 -0.99; O 2.41 0.99 0.76; O 1.64 -2.05 0.87; O 1.91 0.49 -1.94; In 1.25 2.34 -1.18; O 0.08 -1.63 -2.69; O -2.51 -1.58 -1.19; O -2.94 0.42 1.38; O 0.87 3.21 0.64; O -2.06 2.69 0.00; O 0.74 -0.38 3.29; O -2.22 0.70 -2.50; O -0.58 1.89 2.86", "imaginary_wavenumber_cm⁻¹": 91}, "end": {"it_is": "an oxide ion", "its_anions": [{"atom": "O", "its_metals_(and_how_many_O_each_has)": "Zn at 1.99 Å (5 O), In at 2.07 Å (5 O), In at 2.20 Å (6 O), In at 2.21 Å (5 O)", "Bader_charge_e": -1.26}]}, "end_over_the_start_eV": {"r²SCAN": 0.33, "HSE06": 0.4, "DD-PBE0": 0.4, "HISS": 0.35}, "barrier_eV": {"r²SCAN": 0.63, "HSE06": 0.67, "DD-PBE0": 0.69, "HISS": 0.79}, "barrier's_range_across_methods": {"eV": 0.16, "percent_of_their_mean": 23}, "zero-point_change_eV": -0.05, "other_saddles_that_slow_it": [{"over_r²SCAN's_highest_eV": {"r²SCAN": -0.14, "HSE06": -0.16, "DD-PBE0": -0.19, "HISS": -0.33}, "imaginary_wavenumber_cm⁻¹": 59, "zero-point_change_eV": 0.01, "prefactor_THz": {"100 °C": 9.6, "250 °C": 10.0, "400 °C": 11.0}}], "rates": {"100 °C": {"prefactor_THz": 81.0, "log10_of_the_rate_per_second": {"r²SCAN": 5.4, "HSE06": 4.9, "DD-PBE0": 4.6, "HISS": 3.3}, "range_in_decades": 2.1}, "250 °C": {"prefactor_THz": 70.0, "log10_of_the_rate_per_second": {"r²SCAN": 7.7, "HSE06": 7.3, "DD-PBE0": 7.2, "HISS": 6.2}, "range_in_decades": 1.5}, "400 °C": {"prefactor_THz": 66.0, "log10_of_the_rate_per_second": {"r²SCAN": 8.9, "HSE06": 8.7, "DD-PBE0": 8.6, "HISS": 7.9}, "range_in_decades": 1.0}}, "notes": ["Its rates count the other saddle given too, while the barrier and the prefactor beside them are those of r²SCAN's highest alone. A height over it is from single points at both saddles, as the search left them, with spin tested only at a narrow gap.", "Much of the cell rearranges on the way, so its barrier and prefactor may depend strongly on the cell's size."]}, {"hop": "the spare oxide ion moves on", "the_spare's_place_moves,_whichever_O_takes_it,_by_Å": 7.69, "saddles_on_the_way": 5, "film's_change": {"furthest_move": "O by 2.65 Å", "move_over_0.5_Å": "7 O, 2 Ga and 1 Zn", "bonds_broken": "4 In–O, 4 Ga–O and 3 Zn–O", "bonds_made": "5 In–O, 2 Ga–O and 1 Zn–O"}, "saddle": {"its_unstable_mode_moves_most": "O", "moving_O's_metals": "Ga at 1.87 Å (4 O), Zn at 1.91 Å (4 O), In at 2.52 Å (6 O), In at 2.59 Å (5 O)", "atoms_within_3.5_Å_of_the_moving_O_xyz": "O 0.00 0.00 0.00; Ga 1.81 0.45 0.03; Zn -1.29 -0.57 -1.28; O 1.92 -1.28 0.97; In 0.22 -1.03 2.29; In 1.16 -2.15 -0.86; Zn 0.03 2.29 1.35; O -0.94 -2.49 -0.68; O 1.85 2.16 0.62; O -0.79 2.80 -0.30; O 0.00 1.03 2.93; O -1.87 -1.37 2.20; O -0.99 0.09 -3.11; O 3.13 0.08 -1.19; O 1.19 2.08 -2.42", "imaginary_wavenumber_cm⁻¹": 83}, "end": {"it_is": "an oxide ion", "its_anions": [{"atom": "O", "its_metals_(and_how_many_O_each_has)": "Ga at 1.83 Å (4 O), Zn at 1.91 Å (4 O), In at 2.10 Å (5 O)", "Bader_charge_e": -1.27}]}, "end_over_the_start_eV": {"r²SCAN": 0.82, "HSE06": 0.82, "DD-PBE0": 0.82, "HISS": 0.82}, "barrier_eV": {"r²SCAN": 1.18, "HSE06": 1.27, "DD-PBE0": 1.3, "HISS": 1.45}, "barrier's_range_across_methods": {"eV": 0.26, "percent_of_their_mean": 20}, "zero-point_change_eV": -0.04, "rates": {"100 °C": {"prefactor_THz": 93.0, "log10_of_the_rate_per_second": {"r²SCAN": -2.0, "HSE06": -3.3, "DD-PBE0": -3.6, "HISS": -5.6}, "range_in_decades": 3.6}, "250 °C": {"prefactor_THz": 81.0, "log10_of_the_rate_per_second": {"r²SCAN": 2.5, "HSE06": 1.6, "DD-PBE0": 1.4, "HISS": 0.0}, "range_in_decades": 2.5}, "400 °C": {"prefactor_THz": 76.0, "log10_of_the_rate_per_second": {"r²SCAN": 5.0, "HSE06": 4.3, "DD-PBE0": 4.1, "HISS": 3.0}, "range_in_decades": 2.0}}}], "barriers_of_the_other_hops_that_were_found,_in_r²SCAN_at_the_lower_cutoff_eV": [1.29, 1.58], "notes": ["While its hops were searched, it settled 0.32 eV under the first search's lowest form, in r²SCAN, and they start from there.", "At the start, relaxing in HSE06 led to another structure, with a move of 0.6 Å, so that has no value."]}, {"charge": "0", "start": {"it_is": "a peroxide ion", "bonds": ["O–O at 1.498 Å"], "its_anions": [{"atom": "O", "its_metals_(and_how_many_O_each_has)": "Ga at 2.00 Å (6 O), Zn at 2.28 Å (5 O)", "Bader_charge_e": -0.73}, {"atom": "O", "its_metals_(and_how_many_O_each_has)": "Ga at 1.93 Å (5 O), Zn at 2.14 Å (6 O), In at 2.43 Å (6 O)", "Bader_charge_e": -0.75}]}, "other_charges'_lowest_forms,_with_electrons_at_the_conduction_edge": {"−1": {"away_Å": 6.6, "over_this_start,_with_that_move_but_no_barrier_eV": {"r²SCAN": -0.9, "HSE06": -0.8, "DD-PBE0": -1.18, "HISS": -1.08, "HSE06, relaxed": -0.85}}, "−2": {"away_Å": 7.1, "over_this_start,_with_that_move_but_no_barrier_eV": {"r²SCAN": -1.78, "HSE06": -2.02, "DD-PBE0": -2.81, "HISS": -2.68}}}, "search": "36 relaxations at neighbouring places, 21 NEBs and 32 saddles, some of which may be the same", "hops": [{"hop": "the O–O bond passes to another pair of O", "saddles_on_the_way": 1, "film's_change": {"furthest_move": "O by 1.58 Å", "move_over_0.5_Å": "2 O", "bonds_broken": "1 Zn–O"}, "saddle": {"its_unstable_mode_moves_most": "O", "bonds": ["O–O at 1.842 Å", "O–O at 2.044 Å"], "its_anions": [{"atom": "O", "its_metals_(and_how_many_O_each_has)": "Ga at 1.94 Å (5 O), Zn at 2.08 Å (5 O), In at 2.43 Å (7 O)", "Bader_charge_e": -0.71}, {"atom": "O", "its_metals_(and_how_many_O_each_has)": "Zn at 1.95 Å (4 O), Zn at 2.11 Å (5 O), In at 2.23 Å (6 O)", "Bader_charge_e": -0.97}, {"atom": "O", "its_metals_(and_how_many_O_each_has)": "Ga at 1.86 Å (5 O), Zn at 2.06 Å (6 O), In at 2.27 Å (7 O)", "Bader_charge_e": -1.11}], "moving_O's_metals": "Ga at 1.94 Å (5 O), Zn at 2.08 Å (5 O), In at 2.43 Å (7 O)", "atoms_within_3.5_Å_of_the_moving_O_xyz": "O 0.00 0.00 0.00; O 1.03 0.15 -1.52; Ga -0.78 1.66 -0.64; O -1.28 -0.31 1.56; Zn 2.00 -0.53 0.22; In -2.05 -1.25 -0.36; O -1.98 0.50 -1.63; O 0.77 2.60 -0.01; O -0.68 -2.63 0.35; Ga -0.16 -1.64 2.20; O 1.64 -1.95 1.74; O 2.55 0.76 1.64; O -2.04 2.36 0.56; Zn 0.82 -1.25 -2.86; Ga 1.69 2.36 1.53", "imaginary_wavenumber_cm⁻¹": 283}, "end": {"it_is": "a peroxide ion", "bonds": ["O–O at 1.490 Å"], "its_anions": [{"atom": "O", "its_metals_(and_how_many_O_each_has)": "Zn at 1.95 Å (4 O), Ga at 2.02 Å (5 O)", "Bader_charge_e": -0.69}, {"atom": "O", "its_metals_(and_how_many_O_each_has)": "Zn at 1.97 Å (4 O), In at 2.19 Å (6 O)", "Bader_charge_e": -0.73}]}, "end_over_the_start_eV": {"r²SCAN": 0.43, "HSE06": 0.37, "DD-PBE0": 0.35, "HISS": 0.24, "HSE06, relaxed": 0.36}, "barrier_eV": {"r²SCAN": 0.9, "HSE06": 1.26, "DD-PBE0": 1.32, "HISS": 1.51, "HSE06, relaxed": 1.27}, "barrier's_range_across_methods": {"eV": 0.61, "percent_of_their_mean": 49}, "zero-point_change_eV": -0.01, "rates": {"100 °C": {"prefactor_THz": 5.4, "log10_of_the_rate_per_second": {"r²SCAN": 0.6, "HSE06": -4.3, "DD-PBE0": -5.1, "HISS": -7.6, "HSE06, relaxed": -4.4}, "range_in_decades": 8.2}, "250 °C": {"prefactor_THz": 5.1, "log10_of_the_rate_per_second": {"r²SCAN": 4.1, "HSE06": 0.6, "DD-PBE0": 0.0, "HISS": -1.8, "HSE06, relaxed": 0.5}, "range_in_decades": 5.9}, "400 °C": {"prefactor_THz": 5.0, "log10_of_the_rate_per_second": {"r²SCAN": 6.0, "HSE06": 3.3, "DD-PBE0": 2.8, "HISS": 1.4, "HSE06, relaxed": 3.2}, "range_in_decades": 4.6}}}], "barriers_of_the_other_hops_that_were_found,_in_r²SCAN_at_the_lower_cutoff_eV": [1.34, 1.35, 1.47, 1.62, 2.13], "notes": ["In r²SCAN, HSE06, DD-PBE0, HISS and relaxed HSE06, another charge's lowest form lies under the top of every hop that was found, so it may sooner change its charge in a film that has free electrons. Doing so in place may take more."]}], "note_on_the_runs": "A run of rough relaxations has up to four, with the time of all and the steps of the longest.", "run_times": ["rough r²SCAN relaxations of a search, in our DFT code, 27 runs (169 atoms): 330 to 2,639 s each on 4 vCPUs (AMD EPYC, AMD EPYC 9755, Intel Xeon).", "rough r²SCAN bands, with their saddles and descents, in our DFT code, 67 runs (169 atoms): 144 to 4,194 s each on 4 vCPUs (AMD EPYC, AMD EPYC 9755, Intel Xeon).", "r²SCAN saddle search and single point, in our DFT code, 3 runs (169 atoms): 293 to 468 s each on 8 vCPUs (AMD EPYC 9755).", "single points in HSE06, DD-PBE0, HISS, with the search for lower states, in our DFT code, 6 runs (169 atoms): 38 to 49 s each on one H100.", "HSE06 saddle search and single point, in our DFT code, 3 runs (169 atoms): 27 to 31 s each on one H100.", "r²SCAN relaxation and single point, in our DFT code, 3 runs (169 atoms): 158 to 238 s each on 8 vCPUs (AMD EPYC, AMD EPYC 9755).", "HSE06 relaxation and single point, in our DFT code, 3 runs (169 atoms): 22 to 26 s each on one H100.", "the whole cell's rough r²SCAN force constants, by finite differences, in our DFT code, 6 runs (169 atoms): 166 to 209 s each on one H100.", "single points in r²SCAN, HSE06, DD-PBE0, HISS, with the search for lower states, in our DFT code, 2 runs (169 atoms): 53 to 62 s each on one H100."]}